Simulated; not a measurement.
{"reaction": "TaF5 + SiH2Cl2 → TaClF4 + SiH2ClF", "what": "Exchange of ligands in the gas: F on Ta changes places with Cl on the Si of SiH2Cl2.", "about": "One reaction of two uncharged molecules in the gas. The first is a precursor for atomic layer or chemical vapour deposition, a fragment of one or the product of its earlier exchanges, and the other a co-reactant, etchant, by-product or radical that it may meet. Such reactions run where doses overlap, and are only analogues of those on a surface. The reaction was listed by rule, so the same pair may react faster in another way, and its molecules may never have been made. Each is taken as a monomer, though some, such as BH3 and many of Al's, dimerise. Formulas show which atoms are joined, and no multiple bonds.", "method": {"program": "PySCF 2.15.1, in Gaussian basis sets with density fitting. Elements beyond Kr have scalar-relativistic core potentials, and lighter ones no relativity.", "search": "The learned potential OrbMol-v2 searched each molecule's shapes, conformers and spins. It sought the path from random guesses with the bonds half made, and by drawing the free molecules together, and followed each saddle down on both sides. Isomers of one complex are taken to interconvert freely.", "structures": "The lowest few forms of each molecule and the lowest path's saddles were relaxed in ωB97X-D3(BJ), in def2-TZVP with def2-SVP on C and H. So were that path's intermediates, and the reactants' complex and the deepest one where the potential binds them by over 34 kJ/mol, in one whole spin. That functional also gave the harmonic vibrations (by finite differences), the dipoles, the Mayer bond orders and the Hirshfeld charges, whose free atoms are spherical, spin-restricted Hartree–Fock ones.", "energies": "Single points on those structures in def2-TZVPD, with no counterpoise correction. ωB97M-V is the main method, and each molecule has the spin that is lowest in it. Open shells are unrestricted, and so is a singlet saddle, pair's complex or molecule with a partly filled d shell, where ωB97X-D3(BJ) finds that lower. Those states were tested for stability only in that functional, from which the others start. The d⁰ molecules of Cr, Ru and Os were tested too, unless a doubt says otherwise, but are taken as open shells only where all four functionals prefer that by 8 kJ/mol or more, since exact exchange favours it. Other singlet molecules are restricted and untested. r²SCAN has no exact exchange, and usually puts barriers too low. Spin–orbit coupling is left out, but for the levels of free O, OH and halogen atoms, which are from separate first-order PBE0 runs in our DFT code.", "CCSD(T)": "On restricted Hartree–Fock orbitals with a frozen core, in def2-TZVPP, plus MP2's change on going to def2-QZVPP. It isn't extrapolated to a complete basis. Transition metals' outer s and p shells, and the d shells of Ga to Br and In to I, are correlated in these valence bases with no counterpoise correction, which overbinds their saddles and complexes (by up to 26 kJ/mol, or 39%, in a few tests in MP2).", "thermal_terms": "Ideal gases at 1 bar, of rigid rotors with unscaled harmonic vibrations, each in one conformer. The entropy of modes under about 100 cm⁻¹ is damped by Grimme's formula. All the methods share these terms.", "rates": "Transition-state theory from the free reactants over each saddle, with Eckart's tunnelling. That is in series with their meeting, as hard spheres 5 Å across, and with the products' parting, by detailed balance with such a meeting (or for a single product, with its falling apart at kT/h). They're forward rates, in the limit of high pressure, with any complex in a steady state. An error of 10 kJ/mol changes one eightfold at 300 °C. The shared entropies' error can be tenfold too, and isn't in the spread."}, "known_errors": ["Against measurements on small molecules, ωB97M-V missed three of our five marks. Its reaction enthalpies are off by 7 kJ/mol on average (8%) in 27 cases with no transition metal, which passed, and by 20 (24%) in 14 with one, which missed. Its 16 rates of abstraction are off threefold on average, which passed. Its 12 other rates are off twentyfold, and their changes between like cases by 106%, which missed. The worst are its only two of transition metals: Ti(NMe2)4 with NH3 is ten million times too slow, for no known reason, and Fe(CO)4 with H2, which changes spin, 20,000 times too fast. Its 20 activation energies are off by 7 kJ/mol (42%), which missed. In that order CCSD(T), which lacks that Ti case, is off by 6%, 16%, elevenfold, eightfold and 21%. Four more cases have no calculated rate. Nearly all the rates are of silanes and germanes, and none is of Mo, W, Ru, Rh or Ir, nor of an exchange between centres, a silylation, an addition to an oxo or a transfer of O.", "In 47 random cases with a rate, most of them small, a separate search from other random starts gave one over ten times higher in 1 (2%), by 300,000 times, and over ten times lower in 2.", "DFT refines only the potential's lowest saddle for a stage, unless that fails. "], "molecules": {"TaF5": {"spin": "singlet", "reacting_bonds": ["Ta–F 1.85 Å, order 1.07"], "charges_e": ["Ta +1.04"], "dipole_D": 0.01, "symmetry_number": 6}, "SiH2Cl2": {"spin": "singlet", "reacting_bonds": ["Si–Cl 2.04 Å, order 1.18"], "charges_e": ["Si +0.35"], "dipole_D": 1.23, "symmetry_number": 2}, "TaClF4": {"spin": "singlet", "reacting_bonds": ["Ta–Cl 2.27 Å, order 1.19"], "charges_e": ["Ta +0.93"], "dipole_D": 0.63, "symmetry_number": 2}, "SiH2ClF": {"spin": "singlet", "reacting_bonds": ["Si–F 1.59 Å, order 1.11"], "charges_e": ["Si +0.44"], "dipole_D": 1.38, "symmetry_number": 1}}, "reaction_enthalpy_at_298_K_kJ_mol": {"ωB97M-V": -12.3, "PW6B95-D3(BJ)": -15.8, "PBE0-D3(BJ)": -11.5, "r²SCAN-D4": -13.8, "CCSD(T)": -16.2, "range": "4.7 kJ/mol, 34% of their mean size", "signs": "agree"}, "of_which_zero_point_kJ_mol": 0.8, "reaction_entropy_at_298_K_J_mol_K": 12.6, "ωB97M-V_reaction_free_energy_at_1_bar_kJ_mol": {"100 °C": -16.9, "200 °C": -18.1, "300 °C": -19.2, "400 °C": -20.2}, "paths": [{"whole_spin": "singlet", "tries": 192, "path": "The lowest found. A lower one may exist.", "stages": [{"saddle_between": "the reactants' complex and the products' complex, by descents in DFT", "imaginary_mode_cm-1": "175i", "enthalpy_over_the_free_reactants_at_298_K_kJ_mol": {"ωB97M-V": 27.8, "PW6B95-D3(BJ)": 28.3, "PBE0-D3(BJ)": 35.7, "r²SCAN-D4": 31.4, "CCSD(T)": 32.1, "range": "7.9 kJ/mol, 25% of their mean size", "signs": "agree"}, "of_which_zero_point_kJ_mol": 3.8, "entropy_at_298_K_J_mol_K": -168.1, "parting": ["Ta–F 2.09 Å, order 0.43", "Si–Cl 2.43 Å, order 0.56"], "forming": ["Ta–Cl 2.47 Å, order 0.64", "Si–F 1.83 Å, order 0.57"], "charge_on_the_first_reactants_atoms_e": -0.05, "structure_Å": "Ta 0.00 0.00 0.00; F -0.64 -1.51 0.85; F 0.80 -0.93 -1.42; F 1.15 1.60 -0.70; F -1.42 0.54 -1.05; F -0.47 1.18 1.38; Cl 4.56 1.90 0.85; Si 2.96 1.68 -0.44; H 2.80 3.11 -0.78; H 3.34 0.76 -1.51; Cl 2.23 -0.08 1.06"}], "lowest_complexes_found": [{"what": "the products' complex", "enthalpy_over_the_free_reactants_at_298_K_kJ_mol": {"ωB97M-V": -49.6, "PW6B95-D3(BJ)": -49.0, "PBE0-D3(BJ)": -39.9, "r²SCAN-D4": -46.8, "range": "9.7 kJ/mol, 21% of their mean size", "signs": "agree"}, "entropy_at_298_K_J_mol_K": -149.4, "parting": ["Ta–F 2.29 Å, order 0.22", "Si–Cl 3.21 Å, order 0.06"], "forming": ["Ta–Cl 2.35 Å, order 1.01", "Si–F 1.66 Å, order 0.85"], "charge_on_the_first_reactants_atoms_e": -0.08}, {"what": "the reactants' complex", "enthalpy_over_the_free_reactants_at_298_K_kJ_mol": {"ωB97M-V": -32.0, "PW6B95-D3(BJ)": -29.9, "PBE0-D3(BJ)": -25.3, "r²SCAN-D4": -28.4, "range": "6.7 kJ/mol, 23% of their mean size", "signs": "agree"}, "entropy_at_298_K_J_mol_K": -145.3, "parting": ["Ta–F 1.90 Å, order 0.92", "Si–Cl 2.10 Å, order 0.95"], "forming": ["Ta–Cl 2.73 Å, order 0.31", "Si–F 2.77 Å, order 0.05"], "charge_on_the_first_reactants_atoms_e": -0.19}]}], "rates": {"°C": [100, 200, 300, 400], "log10_rate_constant_cm3_per_molecule_and_s": {"ωB97M-V": [-19.1, -18.2, -17.5, -17.0], "PW6B95-D3(BJ)": [-19.2, -18.2, -17.6, -17.1], "PBE0-D3(BJ)": [-20.2, -19.0, -18.2, -17.6], "r²SCAN-D4": [-19.6, -18.6, -17.8, -17.3], "CCSD(T)": [-19.7, -18.6, -17.9, -17.4], "range": [1.1, 0.8, 0.7, 0.6]}, "ωB97M-V_log10_chance_per_collision": [-9.5, -8.6, -8.0, -7.6], "ωB97M-V_limited_at_300_°C_by": "a saddle", "ωB97M-V_tunnelling_factor_at_the_highest_saddle": [1.0, 1.0, 1.0, 1.0]}, "run_times": ["search over shapes, conformers and spins, with the learned potential OrbMol-v2, 4 runs (5 to 6 atoms): 13 to 25 s each on 4 vCPUs (AMD EPYC, Intel Xeon).", "ωB97X-D3(BJ) relaxations and vibrations, and single points in four functionals, in PySCF, 2 runs (6 atoms): 149 to 489 s each on 8 vCPUs (AMD EPYC).", "ωB97X-D3(BJ) relaxations and vibrations, and single points in four functionals, in PySCF, 2 runs (5 atoms): 51 to 66 s each on 4 vCPUs (AMD EPYC).", "search for a reaction's path, with the learned potential OrbMol-v2, 2 runs (11 atoms): 112 to 243 s each on 16 vCPUs (Intel Xeon).", "ωB97X-D3(BJ) saddle search and vibrations, and single points in four functionals, in PySCF (11 atoms): 2,046 s on 16 vCPUs (AMD EPYC).", "ωB97X-D3(BJ) relaxation of a complex, its vibrations, and single points in four functionals, in PySCF, 2 runs (11 atoms): 946 to 1,272 s each on 16 vCPUs (AMD EPYC).", "CCSD(T) in a triple-zeta basis, and MP2 in that and a quadruple-zeta one, in PySCF (11 atoms): 3,498 s on 32 vCPUs (Intel Xeon).", "CCSD(T) in a triple-zeta basis, and MP2 in that and a quadruple-zeta one, in PySCF, 2 runs (6 atoms): 630 to 641 s each on 8 vCPUs (AMD EPYC).", "CCSD(T) in a triple-zeta basis, and MP2 in that and a quadruple-zeta one, in PySCF, 2 runs (5 atoms): 50 to 63 s each on 4 vCPUs (AMD EPYC)."]}